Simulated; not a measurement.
{"material": "P-6m2 MoP(10-10) on P2₁3 RuSi(100)", "family": "metals on semiconductors and insulators", "design": {"substrate": "RuSi", "film": "MoP", "fit": 1}, "method": "One abrupt interface between two stoichiometric slabs in vacuum, at 0 K, with the film strained to the substrate. Indices are on the axes of each space group's standard setting. Each crystal was relaxed beforehand in r²SCAN+rVV10 in VASP. The learned potential PET-MAD ranked its faces and endings, and with D3 chose the arrangement, and but for magnetic metals and some other magnets set the film's thinning and inner displacements and each slab's far face, which DFT holds as they are. r²SCAN+rVV10 in our DFT code (PAW, 480 eV, dipole correction) relaxed up to 6 Å on each side of the interface, and the same atoms of each slab alone, for up to three pairs of endings. The values are those of the pair with the highest work of separation less the cost of its two cuts, which is the potential's less what the bare slabs gain in DFT. Band edges are those of the unstrained bulk crystals in HSE06, plus any spin–orbit shift from r²SCAN in VASP, lined up by the atoms' potentials in each slab's middle, and followed to the interface along any field there.", "check_against_measurements": {"summary": "The barriers were compared with published measurements on 249 pairs, whatever face was measured and with a pair's two barriers related by its measured gap, and were 0.45 eV off for electrons and 0.53 for holes (root mean square), with the largest misses on wide gaps. Their differences between two substrates under one metal beat predicting none, though for electrons only narrowly without the gaps of over 5 eV, but those between two metals on one substrate didn't: they were 0.44 eV off against 0.38, though 70% of those measured at 0.2 eV or more had the right sign. The works were compared with those of 62 pairs, mostly from liquid drops on ceramics or glass and then raised by 28% (the median by which the solid metals' calculated surface energies exceed their liquids' measured surface tensions), and were 0.76 J/m² too high on average, most of all on nitrides, SiC and diamond, and their differences were worse than predicting none (1.04 against 0.54 J/m²). The dipole is unchecked. Where two metals' barriers were calculated to differ by 0.65 eV or more, the measured difference was typically a third of that, so a ranking of metals is the calculation's, and may not hold in real contacts. The 25 electron barriers that were calculated at 0.6 eV or less, with 1.5 eV or more for holes, were 0.5 eV too low on average. About a fifth of the library was added after this comparison: most of its magnets, ordered alloys and semimetals, every crystal of over 24 atoms, and those with Pr, Nd or a noble gas. Eleven electron barriers with those metals, seven of them Cr's, were then 0.77 eV off, or 0.43 without Cr on BN, which was 2.2 eV too low. Three more were stopped unfinished.", "properties": {"electron barrier": {"bar": "missed, with an error in a change of substrate of 0.63 eV, against a bar of 0.40 and 1.31 for predicting no change", "least_change_taken_as_resolved": "0.65 eV"}, "hole barrier": {"bar": "missed, with an error in a change of substrate of 0.80 eV, against a bar of 0.40 and 1.71 for predicting no change", "least_change_taken_as_resolved": "0.8 eV"}}, "failed": {"a barrier's change between two metals on one substrate": "an error of 0.44 eV, against a bar of 0.40 and 0.38 for predicting no change", "work of separation": "an error in a change of 1.04 J/m², against a bar of 0.45 and 0.54 for predicting no change"}}, "known_limit": "Against measurements of liquid metals on crystals with a gap, this method's works of separation did worse than predicting no change. They are those of ideal, clean faces, and can be many times the measured ones, above all on diamond, SiC and nitrides.", "warnings": ["Nothing tests how far the two crystals would react in time, or whether this interface could be grown. Other faces, endings or oxygen contents can give very different values."], "caution": "Some of these results are doubtful; see the notes after them.", "substrate": {"formula": "RuSi", "space_group": "P2_13", "lattice_lengths_A": [4.701, 4.701, 4.701], "face": "(100)", "cells_in_the_ending": 1, "outer_planes_before_relaxing": "RuSi, RuSi at 1.1 Å, RuSi at 2.4 Å", "on_the_relaxed_bare_face": "each element's outermost atom lies at a depth of 0.0 Å for Ru and 0.0 Å for Si", "hse06_gap_eV": 0.7, "r2scan_rvv10_gap_without_spin_orbit_coupling_eV": 0.3, "spin_orbit_coupling_included": true, "bare_ionisation_energy_eV": 4.97, "bare_electron_affinity_eV": 4.27}, "film": {"formula": "MoP", "space_group": "P-6m2", "lattice_lengths_A": [3.229, 3.229, 3.18], "face": "(10-10)", "cells_in_the_ending": 1, "outer_planes_before_relaxing": "P, Mo at 0.9 Å, P at 2.8 Å", "on_the_relaxed_bare_face": "each element's outermost atom lies at a depth of 0.0 Å for P and 1.0 Å for Mo", "note": "The lattice lengths are the unstrained crystal's, and the bare levels the strained film's.", "bare_work_function_eV": 5.45}, "fit": "2 cells of MoP(10-10) on 1 of RuSi(100), with [1-21-3] along [010], in 22.1 Å² and 60 atoms; the film is strained by +4.5% and +2.9% in the plane and −2.3% along its normal", "values": {"electron_barrier_eV": 0.4, "hole_barrier_eV": 0.3, "work_of_separation_J_per_m2": 3.54, "shortest_distance_across_A": 2.25, "interface_dipole_eV": 0.78}, "standard_errors": {}, "definitions": {"electron_barrier_eV": "The substrate's conduction edge less the Fermi level.", "hole_barrier_eV": "The Fermi level less the substrate's valence edge.", "work_of_separation_J_per_m2": "The energy to part the interface into two relaxed slabs, with the film still strained.", "shortest_distance_across_A": "The shortest distance between an atom of the substrate and one of the film.", "interface_dipole_eV": "How far joining raises the film's levels against the substrate's, from where a common vacuum level puts them."}, "search": ["the learned potential PET-MAD, with D3's dispersion, relaxed 32 placings, and has a work of separation of 3.93 J/m² for this one", "RuSi ends, before relaxing and in one cell of its face, in RuSi, RuSi at 1.1 Å, RuSi at 2.4 Å", "MoP ends, before relaxing and in one cell of its face, in P, Mo at 0.9 Å, P at 2.8 Å"], "other_endings": [], "bonding": "shortest distance across 2.25 Å (P–Ru, the film's atom first); contacts within 1.17 times their covalent radii and 0.7 Å of both atoms' shortest: P–Ru 13.6 per nm² at 2.25–2.56 Å, P–Si 4.5 per nm² at 2.48 Å, Mo–Si 4.5 per nm² at 2.79 Å, Mo–Ru 4.5 per nm² at 2.94 Å", "structure": {"cell_A": [[4.701, 0.0, 0.0], [0.0, 4.701, 0.0], [0.0, 0.0, 50.4]], "symbols": "Ru Si Si Ru Ru Si Si Ru Ru Si Si Ru Ru Si Si Ru Ru Si Si Ru Ru Si Si Ru Ru Si Si Ru Ru Si Si Ru Ru Si Si Ru Ru Si Si Ru Mo P Mo P Mo P Mo P Mo P Mo P Mo P Mo P Mo P Mo P", "substrate_atoms": 40, "positions_from_the_learned_potential_A": [[0.49, 2.01, 7.67], [2.88, 2.8, 7.7], [0.42, 4.34, 8.4], [2.85, 0.48, 8.55], [1.84, 2.91, 9.88], [4.28, 1.94, 9.89], [1.95, 0.43, 10.76], [4.15, 4.15, 10.9], [0.55, 1.79, 12.12], [2.77, 2.77, 12.27], [0.41, 4.29, 13.09], [2.92, 0.56, 13.25], [1.79, 2.92, 14.47], [4.29, 1.94, 14.62], [1.94, 0.41, 15.44], [4.14, 4.14, 15.6], [0.56, 1.79, 16.82], [2.76, 2.76, 16.97], [0.41, 4.29, 17.79], [2.92, 0.56, 17.95], [1.79, 2.92, 19.17], [4.29, 1.94, 19.32], [1.94, 0.41, 20.15], [4.14, 4.14, 20.3], [0.56, 1.79, 21.52], [2.76, 2.76, 21.67], [0.41, 4.29, 22.5], [2.92, 0.56, 22.65], [1.79, 2.92, 23.87], [4.29, 1.94, 24.02], [1.93, 0.42, 24.84], [4.15, 4.14, 24.98], [0.56, 1.81, 26.23], [2.76, 2.78, 26.37], [0.43, 4.27, 27.19], [2.87, 0.54, 27.26], [1.82, 2.83, 28.65], [4.3, 1.91, 28.62], [1.83, 0.51, 29.42], [4.12, 4.26, 29.6], [0.27, 2.92, 42.73], [2.62, 2.92, 42.16], [3.79, 4.1, 40.25], [1.44, 4.1, 39.37], [0.27, 2.92, 37.52], [2.62, 2.92, 36.63], [3.8, 4.1, 34.8], [1.44, 4.1, 33.92], [2.62, 0.55, 32.1], [2.52, 2.89, 31.02], [2.62, 0.57, 42.73], [0.27, 0.57, 42.16], [1.44, 1.74, 40.25], [3.79, 1.74, 39.37], [2.62, 0.57, 37.52], [0.27, 0.57, 36.63], [1.44, 1.74, 34.81], [3.79, 1.76, 33.93], [0.2, 2.98, 32.14], [0.31, 0.63, 31.35]], "relaxed_positions_A": [[0.49, 2.01, 7.67], [2.88, 2.8, 7.7], [0.42, 4.34, 8.4], [2.85, 0.48, 8.55], [1.84, 2.91, 9.88], [4.28, 1.94, 9.89], [1.95, 0.43, 10.76], [4.15, 4.15, 10.9], [0.55, 1.79, 12.12], [2.77, 2.77, 12.27], [0.41, 4.29, 13.09], [2.92, 0.56, 13.25], [1.79, 2.92, 14.47], [4.29, 1.94, 14.62], [1.94, 0.41, 15.44], [4.14, 4.14, 15.6], [0.56, 1.79, 16.82], [2.76, 2.76, 16.97], [0.41, 4.29, 17.79], [2.92, 0.56, 17.95], [1.79, 2.92, 19.17], [4.29, 1.94, 19.32], [1.94, 0.41, 20.15], [4.14, 4.14, 20.3], [0.56, 1.79, 21.52], [2.76, 2.76, 21.67], [0.41, 4.29, 22.5], [2.92, 0.56, 22.65], [1.79, 2.92, 23.87], [4.29, 1.94, 24.02], [1.94, 0.41, 24.84], [4.14, 4.13, 24.99], [0.55, 1.8, 26.22], [2.75, 2.78, 26.37], [0.41, 4.28, 27.21], [2.88, 0.56, 27.27], [1.79, 2.84, 28.61], [4.31, 1.87, 28.66], [1.8, 0.48, 29.44], [4.07, 4.19, 29.64], [0.25, 2.9, 42.79], [2.6, 2.9, 42.22], [3.78, 4.08, 40.31], [1.43, 4.08, 39.43], [0.25, 2.9, 37.58], [2.6, 2.9, 36.69], [3.78, 4.07, 34.86], [1.44, 4.07, 33.98], [2.61, 0.54, 32.11], [2.53, 2.88, 31.06], [2.6, 0.55, 42.79], [0.25, 0.55, 42.22], [1.43, 1.72, 40.31], [3.78, 1.72, 39.43], [2.6, 0.55, 37.58], [0.25, 0.55, 36.69], [1.43, 1.72, 34.86], [3.77, 1.73, 33.97], [0.2, 2.96, 32.18], [0.27, 0.58, 31.4]], "largest_force_eV_per_A": 0.005}, "notes_on_the_results": {"warnings": ["Alone, the slab of RuSi has states deep in its gap, as a face that isn't fully reconstructed does. Its bare levels, the dipole and the work may therefore be far from a real surface's, and so may the line-up where the crystals hardly bond."]}, "run_times": ["structure search with the learned potential PET-MAD and D3 (60 atoms): 125 s on 16 vCPUs (AMD EPYC).", "r²SCAN+rVV10 potentials and edges of a bulk crystal in our DFT code (8 atoms): 6 s on 16 vCPUs (AMD EPYC).", "HSE06 band edges of a bulk crystal in our DFT code (8 atoms): 9 s on 16 vCPUs (AMD EPYC).", "r²SCAN+rVV10 relaxation of a slab in our DFT code, 3 runs (20 to 60 atoms): 49 to 352 s each on 16 vCPUs (Intel Xeon).", "r²SCAN+rVV10 single point of a slab in our DFT code, 3 runs (20 to 60 atoms): 57 to 363 s each on 16 vCPUs (Intel Xeon)."]}